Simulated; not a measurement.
{"material": "R-3c Al₂O₃(01-12) on Pnma Ca₂Si(001)", "family": "junctions of semiconductors and insulators", "design": {"substrate": "Ca2Si", "film": "Al2O3", "fit": 1}, "method": "One abrupt interface between two stoichiometric slabs in vacuum, at 0 K, with the film strained to the substrate. Indices are on the axes of each space group's standard setting. Each crystal was relaxed beforehand in r²SCAN+rVV10 in VASP. The learned potential PET-MAD ranked its faces and endings, and with D3 chose the arrangement, and but for magnetic metals and some other magnets set the film's thinning and inner displacements and each slab's far face, which DFT holds as they are. r²SCAN+rVV10 in our DFT code (PAW, 480 eV, dipole correction) relaxed up to 6 Å on each side of the interface, and the same atoms of each slab alone, for up to three pairs of endings. The values are those of the pair with the highest work of separation less the cost of its two cuts, which is the potential's less what the bare slabs gain in DFT. Band edges are those of the unstrained bulk crystals in HSE06, plus any spin–orbit shift from r²SCAN in VASP, lined up by the atoms' potentials in each slab's middle, and followed to the interface along any field there.", "check_against_measurements": {"summary": "The valence offsets were compared with published measurements on 103 pairs, whatever face was measured, and the conduction offsets on 40, many of them derived from measured gaps. They were 0.91 and 0.93 eV off (root mean square). Half of the valence offsets were within 0.38 eV, but 19 missed by over 1 eV, and the worst by 3.9 eV. Sorted afterwards, those with a face that is said to be made neutral by a partly filled plane, or with a warning of a field, did no better than predicting no change, and those with a gap of over 6 eV were about 1.2 eV off. The work and the dipole are unchecked. About a fifth of the library was added after this comparison: most of its magnets, ordered alloys and semimetals, every crystal of over 24 atoms, and those with Pr, Nd or a noble gas.", "properties": {"valence offset": {"bar": "missed, with a mean error in a change of 0.92 eV, against a bar of 0.35 and 1.76 for predicting no change", "least_change_taken_as_resolved": "0.95 eV"}, "conduction offset": {"bar": "missed, with a mean error in a change of 0.70 eV, against a bar of 0.35 and 1.42 for predicting no change", "least_change_taken_as_resolved": "0.95 eV"}}}, "known_limit": "Our DFT code often warns that a k-mesh, which is shifted off Γ, lacks the crystal's symmetry. For 107 bulk crystals with that warning, the HSE06 gaps were within 0.1 eV of VASP's. Its effect on the slabs is untested.", "warnings": ["Nothing tests how far the two crystals would react in time, or whether this interface could be grown. Other faces, endings or oxygen contents can give very different values."], "substrate": {"formula": "Ca2Si", "space_group": "Pnma", "lattice_lengths_A": [7.59, 4.809, 8.998], "face": "(001)", "cells_in_the_ending": 1, "outer_planes_before_relaxing": "Ca, CaSi at 0.8 Å, CaSi at 2.4 Å", "on_the_relaxed_bare_face": "each element's outermost atom lies at a depth of 0.0 Å for Ca and 0.6 Å for Si", "hse06_gap_eV": 0.68, "r2scan_rvv10_gap_without_spin_orbit_coupling_eV": 0.5, "spin_orbit_coupling_included": false, "bare_ionisation_energy_eV": 2.78, "bare_electron_affinity_eV": 2.11}, "film": {"formula": "Al2O3", "space_group": "R-3c", "lattice_lengths_A": [4.749, 4.749, 12.952], "face": "(01-12)", "cells_in_the_ending": 1, "outer_planes_before_relaxing": "O₂, Al₂ at 0.4 Å, O₂ at 1.1 Å, Al₂ at 1.8 Å", "on_the_relaxed_bare_face": "each element's outermost atom lies at a depth of 0.0 Å for O and 0.4 Å for Al", "note": "The lattice lengths are the unstrained crystal's, and the bare levels the strained film's.", "hse06_gap_eV": 8.2, "r2scan_rvv10_gap_without_spin_orbit_coupling_eV": 7.18, "spin_orbit_coupling_included": false, "bare_ionisation_energy_eV": 8.26, "bare_electron_affinity_eV": 0.06}, "fit": "3 cells of Al₂O₃(01-12) on 2 of Ca₂Si(001), with [2-1-10] along [010], in 73.0 Å² and 210 atoms; the film is strained by +1.3% and −1.1% in the plane and +0.1% along its normal", "values": {"valence_offset_eV": -5.11, "conduction_offset_eV": 2.41, "work_of_separation_J_per_m2": 1.14, "shortest_distance_across_A": 2.32, "interface_dipole_eV": 0.37, "alignment": "straddling (type I), with the lower conduction edge in Ca₂Si and the higher valence edge in Ca₂Si"}, "standard_errors": {}, "definitions": {"valence_offset_eV": "The film's valence edge less the substrate's.", "conduction_offset_eV": "The film's conduction edge less the substrate's.", "work_of_separation_J_per_m2": "The energy to part the interface into two relaxed slabs, with the film still strained.", "shortest_distance_across_A": "The shortest distance between an atom of the substrate and one of the film.", "interface_dipole_eV": "How far joining raises the film's levels against the substrate's, from where a common vacuum level puts them."}, "search": ["the learned potential PET-MAD, with D3's dispersion, relaxed 32 placings, and has a work of separation of 1.24 J/m² for this one", "Ca₂Si ends, before relaxing and in one cell of its face, in Ca, CaSi at 0.8 Å, CaSi at 2.4 Å", "Al₂O₃ ends, before relaxing and in one cell of its face, in O₂, Al₂ at 0.4 Å, O₂ at 1.1 Å, Al₂ at 1.8 Å"], "other_endings": [], "bonding": "shortest distance across 2.32 Å (O–Ca, the film's atom first); contacts within 1.17 times their covalent radii and 0.7 Å of both atoms' shortest: O–Ca 8.2 per nm² at 2.32–2.47 Å, Al–Si 2.7 per nm² at 2.64 Å, Al–Ca 2.7 per nm² at 2.88 Å", "structure": {"cell_A": [[4.809, 0.0, 0.0], [0.0, 15.18, 0.0], [0.0, 0.0, 51.84]], "symbols": "Ca Si Ca Ca Si Ca Ca Si Ca Ca Si Ca Ca Si Ca Ca Si Ca Ca Si Ca Ca Si Ca Ca Si Ca Ca Si Ca Ca Si Ca Ca Si Ca Ca Si Ca Ca Si Ca Ca Si Ca Ca Si Ca Ca Si Ca Ca Si Ca Ca Si Ca Ca Si Ca O O Al Al O O Al Al O O O O Al Al O O Al Al O O O O Al Al O O Al Al O O O O Al Al O O Al Al O O O O Al Al O O Al Al O O O O Al Al O O Al Al O O O O Al Al O O Al Al O O O O Al Al O O Al Al O O O O Al Al O O Al Al O O O O Al Al O O Al Al O O O O Al Al O O Al Al O O O O Al Al O O Al Al O O O O Al Al O O Al Al O O O O Al Al O O Al Al O O O O Al Al O O Al Al O O", "substrate_atoms": 60, "positions_from_the_learned_potential_A": [[3.61, 3.54, 6.64], [1.2, 1.94, 7.27], [1.19, 6.58, 7.28], [3.61, 1.07, 8.76], [3.6, 5.68, 8.91], [1.2, 3.68, 9.66], [1.21, 7.48, 10.93], [3.61, 1.92, 11.6], [3.61, 4.97, 11.86], [1.2, 2.62, 13.21], [1.2, 5.67, 13.48], [3.61, 0.15, 14.15], [3.61, 3.94, 15.43], [1.2, 1.87, 16.1], [1.2, 6.42, 16.36], [3.61, 1.17, 17.71], [3.61, 5.72, 17.97], [1.2, 3.65, 18.64], [1.2, 7.44, 19.93], [3.61, 1.92, 20.6], [3.61, 4.97, 20.86], [1.2, 2.62, 22.21], [1.2, 5.67, 22.47], [3.56, 0.15, 23.21], [3.59, 3.83, 24.46], [1.07, 1.8, 25.06], [1.35, 6.51, 25.3], [2.93, 0.84, 27.2], [3.66, 5.67, 26.85], [0.99, 3.85, 27.25], [3.61, 11.13, 6.64], [1.2, 9.53, 7.27], [1.19, 14.17, 7.28], [3.61, 8.66, 8.76], [3.6, 13.27, 8.91], [1.2, 11.27, 9.66], [1.21, 15.07, 10.93], [3.61, 9.51, 11.6], [3.61, 12.56, 11.86], [1.2, 10.21, 13.21], [1.2, 13.26, 13.48], [3.61, 7.74, 14.15], [3.61, 11.53, 15.43], [1.2, 9.46, 16.1], [1.2, 14.01, 16.36], [3.61, 8.76, 17.71], [3.61, 13.31, 17.97], [1.2, 11.24, 18.64], [1.2, 15.03, 19.93], [3.61, 9.51, 20.6], [3.61, 12.56, 20.86], [1.2, 10.21, 22.21], [1.2, 13.26, 22.47], [3.67, 7.74, 23.21], [3.64, 11.41, 24.44], [1.33, 9.42, 25.05], [1.06, 14.05, 25.29], [4.29, 8.54, 27.22], [3.57, 13.17, 26.86], [1.41, 11.43, 27.24], [0.78, 7.9, 45.2], [1.64, 10.43, 45.2], [2.27, 7.03, 44.8], [0.15, 9.56, 44.8], [3.87, 11.0, 44.3], [3.36, 8.47, 44.3], [4.8, 7.36, 43.52], [2.43, 9.89, 43.52], [1.67, 11.7, 43.07], [0.75, 9.17, 43.07], [3.15, 9.97, 41.79], [4.08, 7.44, 41.79], [0.01, 9.22, 41.41], [2.41, 11.75, 41.41], [1.48, 8.11, 40.7], [0.94, 10.64, 40.7], [2.41, 9.53, 39.99], [0.0, 7.0, 39.99], [4.08, 8.78, 39.64], [3.14, 11.31, 39.64], [0.74, 7.09, 38.29], [1.68, 9.62, 38.29], [2.41, 11.4, 37.93], [0.01, 8.87, 37.93], [3.88, 10.29, 37.22], [3.35, 7.76, 37.22], [0.01, 11.71, 36.51], [2.41, 9.18, 36.51], [1.68, 10.96, 36.16], [0.74, 8.43, 36.16], [3.14, 9.27, 34.81], [4.08, 11.8, 34.81], [0.01, 8.52, 34.46], [2.41, 11.05, 34.46], [1.46, 7.41, 33.75], [0.94, 9.94, 33.76], [2.39, 8.83, 33.06], [4.81, 11.37, 33.08], [4.03, 8.08, 32.66], [3.15, 10.6, 32.65], [0.74, 11.4, 31.41], [1.59, 8.91, 31.37], [2.39, 10.71, 30.99], [4.71, 8.07, 30.94], [3.78, 9.54, 30.12], [3.24, 7.05, 30.18], [0.03, 11.04, 29.74], [2.17, 8.47, 29.69], [1.51, 10.13, 29.16], [0.66, 7.66, 29.18], [0.78, 12.96, 45.2], [1.64, 0.31, 45.2], [2.27, 12.09, 44.8], [0.15, 14.62, 44.8], [3.87, 0.88, 44.3], [3.36, 13.53, 44.3], [4.8, 12.42, 43.52], [2.43, 14.95, 43.52], [1.67, 1.58, 43.07], [0.75, 14.23, 43.07], [3.15, 15.03, 41.79], [4.08, 12.5, 41.79], [0.01, 14.28, 41.41], [2.41, 1.63, 41.41], [1.48, 13.17, 40.7], [0.94, 0.52, 40.7], [2.41, 14.59, 39.99], [0.0, 12.06, 39.99], [4.08, 13.84, 39.64], [3.14, 1.19, 39.64], [0.74, 12.15, 38.29], [1.68, 14.68, 38.29], [2.41, 1.28, 37.93], [0.01, 13.93, 37.93], [3.88, 0.17, 37.22], [3.35, 12.82, 37.22], [0.01, 1.59, 36.51], [2.41, 14.24, 36.51], [1.68, 0.85, 36.16], [0.74, 13.49, 36.16], [3.14, 14.33, 34.81], [4.08, 1.68, 34.81], [0.01, 13.58, 34.46], [2.41, 0.93, 34.46], [1.49, 12.47, 33.75], [0.96, 15.0, 33.75], [2.44, 13.89, 33.05], [0.03, 1.24, 33.06], [4.11, 13.14, 32.66], [3.2, 0.49, 32.65], [0.83, 1.32, 31.37], [1.75, 13.98, 31.36], [2.52, 0.48, 30.95], [0.12, 13.25, 30.95], [3.99, 14.64, 30.17], [3.38, 12.07, 30.22], [0.25, 0.88, 29.69], [2.48, 13.51, 29.3], [1.76, 0.07, 29.17], [0.87, 12.63, 29.28], [0.78, 2.84, 45.2], [1.64, 5.37, 45.2], [2.27, 1.97, 44.8], [0.15, 4.5, 44.8], [3.87, 5.94, 44.3], [3.36, 3.41, 44.3], [4.8, 2.3, 43.52], [2.43, 4.83, 43.52], [1.67, 6.64, 43.07], [0.75, 4.11, 43.07], [3.15, 4.91, 41.79], [4.08, 2.38, 41.79], [0.01, 4.16, 41.41], [2.41, 6.69, 41.41], [1.48, 3.05, 40.7], [0.94, 5.58, 40.7], [2.41, 4.47, 39.99], [0.0, 1.94, 39.99], [4.08, 3.72, 39.64], [3.14, 6.25, 39.64], [0.74, 2.03, 38.29], [1.68, 4.56, 38.29], [2.41, 6.34, 37.93], [0.01, 3.81, 37.93], [3.88, 5.23, 37.22], [3.35, 2.7, 37.22], [0.01, 6.65, 36.51], [2.41, 4.12, 36.51], [1.68, 5.9, 36.16], [0.74, 3.37, 36.16], [3.14, 4.21, 34.81], [4.08, 6.74, 34.81], [0.01, 3.46, 34.46], [2.41, 5.99, 34.46], [1.48, 2.35, 33.76], [0.93, 4.88, 33.75], [2.42, 3.78, 33.08], [4.79, 6.3, 33.05], [4.08, 3.01, 32.65], [3.12, 5.55, 32.66], [0.67, 6.39, 31.36], [1.68, 3.81, 31.4], [2.3, 5.66, 30.95], [0.02, 3.12, 30.98], [3.85, 4.48, 30.21], [3.44, 1.95, 30.12], [4.75, 5.93, 29.28], [2.39, 3.44, 29.75], [1.55, 5.04, 29.28], [0.91, 2.54, 29.17]], "relaxed_positions_A": [[3.61, 3.54, 6.64], [1.2, 1.94, 7.27], [1.19, 6.58, 7.28], [3.61, 1.07, 8.76], [3.6, 5.68, 8.91], [1.2, 3.68, 9.66], [1.21, 7.48, 10.93], [3.61, 1.92, 11.6], [3.61, 4.97, 11.86], [1.2, 2.62, 13.21], [1.2, 5.67, 13.48], [3.61, 0.15, 14.15], [3.61, 3.94, 15.43], [1.2, 1.87, 16.1], [1.2, 6.42, 16.36], [3.61, 1.17, 17.71], [3.61, 5.72, 17.97], [1.2, 3.65, 18.64], [1.2, 7.44, 19.93], [3.61, 1.92, 20.6], [3.61, 4.97, 20.86], [1.2, 2.62, 22.21], [1.2, 5.67, 22.47], [3.56, 0.16, 23.16], [3.59, 3.81, 24.45], [1.03, 1.8, 25.08], [1.35, 6.47, 25.28], [2.93, 0.89, 27.16], [3.64, 5.6, 26.89], [1.01, 3.85, 27.26], [3.61, 11.13, 6.64], [1.2, 9.53, 7.27], [1.19, 14.17, 7.28], [3.61, 8.66, 8.76], [3.6, 13.27, 8.91], [1.2, 11.27, 9.66], [1.21, 15.07, 10.93], [3.61, 9.51, 11.6], [3.61, 12.56, 11.86], [1.2, 10.21, 13.21], [1.2, 13.26, 13.48], [3.61, 7.74, 14.15], [3.61, 11.53, 15.43], [1.2, 9.46, 16.1], [1.2, 14.01, 16.36], [3.61, 8.76, 17.71], [3.61, 13.31, 17.97], [1.2, 11.24, 18.64], [1.2, 15.03, 19.93], [3.61, 9.51, 20.6], [3.61, 12.56, 20.86], [1.2, 10.21, 22.21], [1.2, 13.26, 22.47], [3.66, 7.75, 23.16], [3.63, 11.4, 24.45], [1.37, 9.39, 25.08], [1.06, 14.06, 25.27], [4.3, 8.48, 27.17], [3.58, 13.19, 26.89], [1.4, 11.44, 27.26], [0.78, 7.92, 45.21], [1.64, 10.45, 45.21], [2.27, 7.04, 44.81], [0.15, 9.57, 44.81], [3.87, 11.02, 44.31], [3.35, 8.49, 44.31], [4.8, 7.37, 43.53], [2.42, 9.9, 43.53], [1.67, 11.71, 43.08], [0.74, 9.18, 43.08], [3.15, 9.98, 41.8], [4.07, 7.46, 41.8], [0.0, 9.23, 41.42], [2.41, 11.76, 41.42], [1.47, 8.12, 40.71], [0.94, 10.65, 40.71], [2.41, 9.55, 40.0], [0.0, 7.02, 40.0], [4.08, 8.8, 39.65], [3.14, 11.33, 39.65], [0.74, 7.1, 38.3], [1.68, 9.63, 38.3], [2.41, 11.41, 37.94], [0.01, 8.88, 37.94], [3.88, 10.31, 37.23], [3.35, 7.78, 37.23], [0.01, 11.73, 36.52], [2.41, 9.2, 36.52], [1.68, 10.98, 36.17], [0.74, 8.45, 36.17], [3.14, 9.28, 34.82], [4.08, 11.81, 34.82], [0.0, 8.54, 34.47], [2.41, 11.07, 34.47], [1.46, 7.43, 33.77], [0.93, 9.96, 33.78], [2.38, 8.84, 33.06], [4.8, 11.38, 33.08], [4.03, 8.09, 32.67], [3.14, 10.62, 32.67], [0.74, 11.42, 31.42], [1.59, 8.92, 31.38], [2.39, 10.73, 30.98], [4.7, 8.07, 30.94], [3.77, 9.56, 30.14], [3.23, 7.07, 30.19], [0.02, 11.06, 29.76], [2.16, 8.49, 29.69], [1.51, 10.16, 29.19], [0.64, 7.67, 29.19], [0.78, 12.98, 45.21], [1.64, 0.33, 45.21], [2.27, 12.1, 44.81], [0.15, 14.63, 44.81], [3.87, 0.9, 44.31], [3.35, 13.55, 44.31], [4.8, 12.43, 43.53], [2.42, 14.96, 43.53], [1.67, 1.59, 43.08], [0.74, 14.24, 43.08], [3.15, 15.04, 41.8], [4.07, 12.52, 41.8], [0.0, 14.29, 41.42], [2.41, 1.64, 41.42], [1.47, 13.18, 40.71], [0.94, 0.54, 40.71], [2.41, 14.61, 40.0], [0.0, 12.08, 40.0], [4.08, 13.86, 39.65], [3.14, 1.21, 39.65], [0.74, 12.16, 38.3], [1.68, 14.69, 38.3], [2.41, 1.29, 37.94], [0.01, 13.94, 37.94], [3.88, 0.19, 37.23], [3.35, 12.84, 37.23], [0.01, 1.61, 36.52], [2.41, 14.26, 36.52], [1.68, 0.86, 36.17], [0.74, 13.51, 36.17], [3.14, 14.34, 34.82], [4.08, 1.69, 34.82], [0.0, 13.6, 34.47], [2.41, 0.95, 34.47], [1.49, 12.48, 33.77], [0.96, 15.02, 33.77], [2.44, 13.9, 33.05], [0.03, 1.25, 33.06], [4.11, 13.16, 32.68], [3.19, 0.5, 32.67], [0.83, 1.33, 31.38], [1.74, 13.99, 31.38], [2.52, 0.49, 30.94], [0.12, 13.27, 30.96], [3.99, 14.66, 30.19], [3.38, 12.1, 30.24], [0.26, 0.9, 29.69], [2.49, 13.52, 29.27], [1.77, 0.09, 29.19], [0.87, 12.65, 29.29], [0.78, 2.86, 45.21], [1.64, 5.39, 45.21], [2.27, 1.98, 44.81], [0.15, 4.51, 44.81], [3.87, 5.96, 44.31], [3.35, 3.43, 44.31], [4.8, 2.31, 43.53], [2.42, 4.84, 43.53], [1.67, 6.65, 43.08], [0.74, 4.12, 43.08], [3.15, 4.93, 41.8], [4.07, 2.4, 41.8], [0.0, 4.17, 41.42], [2.41, 6.7, 41.42], [1.47, 3.06, 40.71], [0.94, 5.59, 40.71], [2.41, 4.49, 40.0], [0.0, 1.96, 40.0], [4.08, 3.74, 39.65], [3.14, 6.27, 39.65], [0.74, 2.04, 38.3], [1.68, 4.57, 38.3], [2.41, 6.35, 37.94], [0.01, 3.82, 37.94], [3.88, 5.25, 37.23], [3.35, 2.72, 37.23], [0.01, 6.67, 36.52], [2.41, 4.14, 36.52], [1.68, 5.92, 36.17], [0.74, 3.39, 36.17], [3.14, 4.22, 34.82], [4.08, 6.75, 34.82], [0.0, 3.48, 34.47], [2.41, 6.01, 34.47], [1.48, 2.37, 33.77], [0.93, 4.89, 33.77], [2.42, 3.79, 33.08], [4.79, 6.31, 33.05], [4.08, 3.03, 32.67], [3.11, 5.57, 32.68], [0.67, 6.4, 31.38], [1.67, 3.83, 31.42], [2.29, 5.68, 30.96], [0.03, 3.14, 30.98], [3.85, 4.51, 30.24], [3.45, 1.97, 30.14], [4.73, 5.93, 29.27], [2.39, 3.47, 29.76], [1.55, 5.06, 29.29], [0.9, 2.57, 29.19]], "largest_force_eV_per_A": 0.021}, "run_times": ["structure search with the learned potential PET-MAD and D3 (210 atoms): 594 s on 16 vCPUs (AMD EPYC).", "r²SCAN+rVV10 potentials and edges of a bulk crystal in our DFT code, 2 runs (10 to 12 atoms): 7 to 8 s each on 16 vCPUs (AMD EPYC).", "HSE06 band edges of a bulk crystal in our DFT code, 2 runs (10 to 12 atoms): 19 to 20 s each on 16 vCPUs (Intel Xeon).", "r²SCAN+rVV10 relaxation of a slab in our DFT code, 3 runs (60 to 210 atoms): 56 to 791 s each on 16 vCPUs (AMD EPYC).", "r²SCAN+rVV10 single point of a slab in our DFT code, 3 runs (60 to 210 atoms): 46 to 448 s each on 16 vCPUs (AMD EPYC, Intel Xeon)."]}